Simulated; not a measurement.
{"reaction": "Rh(C2H4)2(acac) + Si2H6 → RhH(C2H4)2 + CH3C(O)CHC(CH3)OSiH2SiH3", "what": "Exchange of ligands in the gas: acac on Rh changes places with H on the Si of Si2H6.", "abbreviations": {"acac": "acetylacetonate, C5H7O2"}, "about": "One reaction of two uncharged molecules in the gas. The first is a precursor for atomic layer or chemical vapour deposition, a fragment of one or the product of its earlier exchanges, and the other a co-reactant, etchant, by-product or radical that it may meet. Such reactions run where doses overlap, and are only analogues of those on a surface. The reaction was listed by rule, so the same pair may react faster in another way, and its molecules may never have been made. Each is taken as a monomer, though some, such as BH3 and many of Al's, dimerise. Formulas show which atoms are joined, and no multiple bonds.", "method": {"program": "PySCF 2.15.1, in Gaussian basis sets with density fitting. Elements beyond Kr have scalar-relativistic core potentials, and lighter ones no relativity.", "search": "The learned potential OrbMol-v2 searched each molecule's shapes, conformers and spins. It sought the path from random guesses with the bonds half made, and by drawing the free molecules together, and followed each saddle down on both sides. Isomers of one complex are taken to interconvert freely.", "structures": "The lowest few forms of each molecule and the lowest path's saddles were relaxed in ωB97X-D3(BJ), in def2-TZVP with def2-SVP on C and H. So were that path's intermediates, and the reactants' complex and the deepest one where the potential binds them by over 34 kJ/mol, in one whole spin. That functional also gave the harmonic vibrations (by finite differences), the dipoles, the Mayer bond orders and the Hirshfeld charges, whose free atoms are spherical, spin-restricted Hartree–Fock ones.", "energies": "Single points on those structures in def2-TZVPD, with no counterpoise correction. ωB97M-V is the main method, and each molecule has the spin that is lowest in it. Open shells are unrestricted, and so is a singlet saddle, pair's complex or molecule with a partly filled d shell, where ωB97X-D3(BJ) finds that lower. Those states were tested for stability only in that functional, from which the others start. The d⁰ molecules of Cr, Ru and Os were tested too, unless a doubt says otherwise, but are taken as open shells only where all four functionals prefer that by 8 kJ/mol or more, since exact exchange favours it. Other singlet molecules are restricted and untested. r²SCAN has no exact exchange, and usually puts barriers too low. Spin–orbit coupling is left out, but for the levels of free O, OH and halogen atoms, which are from separate first-order PBE0 runs in our DFT code.", "thermal_terms": "Ideal gases at 1 bar, of rigid rotors with unscaled harmonic vibrations, each in one conformer. The entropy of modes under about 100 cm⁻¹ is damped by Grimme's formula. All the methods share these terms.", "rates": "Transition-state theory from the free reactants over each saddle, with Eckart's tunnelling. That is in series with their meeting, as hard spheres 5 Å across, and with the products' parting, by detailed balance with such a meeting (or for a single product, with its falling apart at kT/h). They're forward rates, in the limit of high pressure, with any complex in a steady state. An error of 10 kJ/mol changes one eightfold at 300 °C. The shared entropies' error can be tenfold too, and isn't in the spread."}, "known_errors": ["Against measurements on small molecules, ωB97M-V missed three of our five marks. Its reaction enthalpies are off by 7 kJ/mol on average (8%) in 27 cases with no transition metal, which passed, and by 20 (24%) in 14 with one, which missed. Its 16 rates of abstraction are off threefold on average, which passed. Its 12 other rates are off twentyfold, and their changes between like cases by 106%, which missed. The worst are its only two of transition metals: Ti(NMe2)4 with NH3 is ten million times too slow, for no known reason, and Fe(CO)4 with H2, which changes spin, 20,000 times too fast. Its 20 activation energies are off by 7 kJ/mol (42%), which missed. In that order CCSD(T), which lacks that Ti case, is off by 6%, 16%, elevenfold, eightfold and 21%. Four more cases have no calculated rate. Nearly all the rates are of silanes and germanes, and none is of Mo, W, Ru, Rh or Ir, nor of an exchange between centres, a silylation, an addition to an oxo or a transfer of O.", "In 47 random cases with a rate, most of them small, a separate search from other random starts gave one over ten times higher in 1 (2%), by 300,000 times, and over ten times lower in 2.", "DFT refines only the potential's lowest saddle for a stage, unless that fails. "], "molecules": {"Rh(C2H4)2(acac)": {"spin": "singlet", "reacting_bonds": ["Rh–O 2.05 Å, order 0.36; summed over that group's 2 donor atoms, 0.72"], "charges_e": ["Rh +0.36"], "dipole_D": 1.29, "symmetry_number": 2}, "Si2H6": {"spin": "singlet", "reacting_bonds": ["Si–H 1.49 Å, order 0.95"], "charges_e": ["Si +0.20"], "dipole_D": 0.0, "symmetry_number": 6}, "RhH(C2H4)2": {"spin": "singlet", "reacting_bonds": ["Rh–H 1.50 Å, order 0.97"], "charges_e": ["Rh +0.31"], "dipole_D": 1.1, "symmetry_number": 1}, "CH3C(O)CHC(CH3)OSiH2SiH3": {"spin": "singlet", "reacting_bonds": ["Si–O 1.70 Å, order 0.93; summed over that group's 2 donor atoms, 1.09"], "charges_e": ["Si +0.28"], "dipole_D": 3.68, "symmetry_number": 1}}, "reaction_enthalpy_at_298_K_kJ_mol": {"ωB97M-V": 96.7, "PW6B95-D3(BJ)": 96.0, "PBE0-D3(BJ)": 97.0, "r²SCAN-D4": 111.1, "range": "15.1 kJ/mol, 15% of their mean size", "signs": "agree"}, "of_which_zero_point_kJ_mol": -3.2, "reaction_entropy_at_298_K_J_mol_K": 44.7, "ωB97M-V_reaction_free_energy_at_1_bar_kJ_mol": {"100 °C": 80.2, "200 °C": 75.9, "300 °C": 71.6, "400 °C": 67.4}, "paths": [{"whole_spin": "singlet", "tries": 280, "path": "The lowest found. A lower one may exist.", "stages": [{"saddle_between": "the reactants' complex and the products' complex, by descents in DFT", "imaginary_mode_cm-1": "113i", "enthalpy_over_the_free_reactants_at_298_K_kJ_mol": {"ωB97M-V": 83.5, "PW6B95-D3(BJ)": 76.9, "PBE0-D3(BJ)": 78.0, "r²SCAN-D4": 79.5, "range": "6.6 kJ/mol, 8% of their mean size", "signs": "agree"}, "of_which_zero_point_kJ_mol": 5.4, "entropy_at_298_K_J_mol_K": -164.1, "parting": ["Rh–O 2.11 Å, order 0.29; summed over that group's 2 donor atoms, 0.39", "Si–H 1.59 Å, order 0.59"], "forming": ["Rh–H 1.73 Å, order 0.35", "Si–O 2.04 Å, order 0.42; summed over that group's 2 donor atoms, 0.46"], "other_bonds_between_the_two": ["Rh–Si 2.78 Å, order 0.21"], "charge_on_the_first_reactants_atoms_e": 0.18, "structure_Å": "Rh 0.00 0.00 0.00; C -0.16 -1.53 -1.46; H 0.67 -1.43 -2.17; H -1.15 -1.56 -1.93; C 0.04 -2.08 -0.19; H -0.79 -2.56 0.33; H 1.04 -2.40 0.13; C -2.01 0.45 -0.39; H -2.46 -0.12 -1.20; H -2.03 1.54 -0.52; C -1.91 -0.11 0.90; H -2.25 -1.13 1.08; H -1.87 0.54 1.78; C -0.14 3.84 2.10; H -0.11 4.11 3.17; H 0.55 4.49 1.55; H -1.15 4.01 1.70; C 0.27 2.41 1.86; O 0.11 1.99 0.68; C 0.79 1.64 2.93; H 0.69 2.05 3.94; C 1.43 0.41 2.80; C 1.80 -0.39 4.02; H 2.89 -0.53 4.05; H 1.35 -1.39 3.93; H 1.45 0.08 4.95; O 1.80 -0.11 1.68; Si 2.62 0.91 0.12; H 2.81 1.97 1.15; H 3.76 -0.04 0.10; H 1.58 0.04 -0.70; Si 2.88 2.21 -1.83; H 2.91 1.35 -3.05; H 4.14 3.03 -1.83; H 1.75 3.17 -2.00"}], "lowest_complexes_found": [{"what": "the products' complex", "enthalpy_over_the_free_reactants_at_298_K_kJ_mol": {"ωB97M-V": -101.5, "PW6B95-D3(BJ)": -83.8, "PBE0-D3(BJ)": -92.7, "r²SCAN-D4": -86.8, "range": "17.7 kJ/mol, 19% of their mean size", "signs": "agree"}, "entropy_at_298_K_J_mol_K": -175.0, "parting": ["Rh–O 3.41 Å, order 0.00", "Si–H 3.16 Å, order 0.00"], "forming": ["Rh–H 1.61 Å, order 0.87", "Si–O 1.76 Å, order 0.82; summed over that group's 2 donor atoms, 1.60"], "other_bonds_between_the_two": ["Rh–Si 2.19 Å, order 0.89", "Rh–H 1.64 Å, order 0.50", "Rh–Si 2.41 Å, order 0.77", "C–Si 2.81 Å, order 0.16"], "charge_on_the_first_reactants_atoms_e": 0.29}]}], "rates": {"°C": [100, 200, 300, 400], "log10_rate_constant_cm3_per_molecule_and_s": {"ωB97M-V": [-26.8, -24.2, -22.6, -21.4], "PW6B95-D3(BJ)": [-25.9, -23.5, -22.0, -20.9], "PBE0-D3(BJ)": [-26.0, -23.6, -22.1, -20.9], "r²SCAN-D4": [-26.2, -23.8, -22.2, -21.1], "range": [0.9, 0.7, 0.6, 0.5]}, "ωB97M-V_log10_chance_per_collision": [-17.3, -14.8, -13.2, -12.0], "ωB97M-V_limited_at_300_°C_by": "a saddle", "ωB97M-V_tunnelling_factor_at_the_highest_saddle": [1.0, 1.0, 1.0, 1.0]}, "run_times": ["search over shapes, conformers and spins, with the learned potential OrbMol-v2 (27 atoms): 146 s on 16 vCPUs (AMD EPYC).", "ωB97X-D3(BJ) relaxations and vibrations, and single points in four functionals, in PySCF (27 atoms): 2,553 s on 16 vCPUs (Intel Xeon).", "search over shapes, conformers and spins, with the learned potential OrbMol-v2, 3 runs (8 to 21 atoms): 16 to 72 s each on 4 vCPUs (Intel Xeon).", "ωB97X-D3(BJ) relaxations and vibrations, and single points in four functionals, in PySCF (8 atoms): 60 s on 4 vCPUs (AMD EPYC).", "ωB97X-D3(BJ) relaxations and vibrations, and single points in four functionals, in PySCF, 2 runs (14 to 21 atoms): 393 to 1,073 s each on 8 vCPUs (AMD EPYC, Intel Xeon).", "search for a reaction's path, with the learned potential OrbMol-v2, 2 runs (35 atoms): 1,955 to 2,663 s each on 16 vCPUs (AMD EPYC, Intel Xeon).", "ωB97X-D3(BJ) saddle search and vibrations, and single points in four functionals, in PySCF (35 atoms): 12,848 s on 16 vCPUs (AMD EPYC).", "ωB97X-D3(BJ) relaxation of a complex, its vibrations, and single points in four functionals, in PySCF (35 atoms): 8,560 s on 16 vCPUs (AMD EPYC)."]}